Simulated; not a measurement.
{"formula": "BiCm3Ru4O14", "space_group": "C2", "property": "magnetic ground state among collinear orders", "method": {"name": "r²SCAN", "program": "dft", "known_error": "On compounds of Ce, Yb and the actinides in our tests, it told rightly whether a magnet has a net moment or is an antiferromagnet in 29 of 41, and gave moments to 30 of 43 that have no magnetic order."}, "notes": ["The moments are spins alone, and a site's is that within a sphere whose radius is about 0.4 of its atom's shortest bond. That holds only a third to three quarters of a 4d or 5d ion's spin.", "A label such as Cm2 counts that element's sites, in the structure's order.", "The values with spin–orbit coupling rest on a further run, with no atom moved and the spins started along c. All the others leave it out.", "Nearly all the compounds of Cm from which the hull is built are copies of like elements' compounds, so a missing competing phase is likelier than usual.", "The fillings of the 5f orbitals in these states weren't compared, so some of the difference between them may not be a coupling of the spins.", "The magnetic orders were compared without spin–orbit coupling, which is strong on Ru, and can change which is lowest."], "caution": "Some of these results are doubtful; see the notes after them.", "structure": {"cell": {"a": 12.625, "b": 7.329, "c": 7.298, "beta": 124.98}, "sites": [["Bi", "2a", 0, 0, 0], ["Cm", "2b", 0, 0.9751, 0.5], ["Cm", "4c", 0.2458, 0.7282, 0.9994], ["Ru", "2a", 0, 0.4816, 0], ["Ru", "2b", 0, 0.4762, 0.5], ["Ru", "4c", 0.2492, 0.7272, 0.497], ["O", "4c", 0.0809, 0.4779, 0.8307], ["O", "4c", 0.1231, 0.2704, 0.1693], ["O", "4c", 0.1253, 0.272, 0.5825], ["O", "4c", 0.1248, 0.6862, 0.5831], ["O", "4c", 0.1256, 0.9828, 0.8745], ["O", "4c", 0.1271, 0.6791, 0.1713], ["O", "4c", 0.1714, 0.9778, 0.4215]], "relaxed_in": "r²SCAN", "starting_structure": "a guess, made by putting other elements into another crystal's structure, with its cell estimated from like compounds, by learned potentials and a fit to DFT's volumes"}, "values": {"magnetic_order": "antiferromagnetic", "kind_of_order_is_decided_in_this_method": true, "net_moment_μB_per_formula_unit": 0.0, "site_moments_μB": {"Cm2": [6.25, -6.25], "Cm1": [6.27, -6.27], "Ru2": [1.18, -1.18], "Ru3": [1.11, -1.11], "Ru1": [1.09, -1.09], "O2": [0.06, -0.06], "O4": [0.08, -0.08]}, "with_spin_orbit": {"sizes_of_spin_moments_μB": {"Cm": 6.07, "Ru": 1.11}}, "without_it_on_the_same_k_points": {"sizes_of_spin_moments_μB": {"Cm": 6.26, "Ru": 1.12}}, "list_of_orders": [{"order": "the ground state's order (spins opposed in 2/3 of the Cm–Ru pairs at 3.64 Å, 2/3 of the Ru–Ru pairs at 3.64 Å, 1/3 of the Cm–Ru pairs at 3.68 Å, 2/3 of the Ru–Ru pairs at 3.68 Å and 4/9 of the Cm–Ru pairs at 5.18 Å)", "energy_meV_per_magnetic_atom": -44}, {"order": "spins opposed in 2/3 of the Cm–Ru pairs at 3.64 Å, 2/3 of the Ru–Ru pairs at 3.64 Å, 2/3 of the Cm–Ru pairs at 3.68 Å, 2/3 of the Ru–Ru pairs at 3.68 Å and 1/3 of the Cm–Ru pairs at 5.18 Å", "energy_meV_per_magnetic_atom": -44}, {"order": "spins opposed in 2/3 of the Cm–Ru pairs at 3.64 Å, 2/3 of the Ru–Ru pairs at 3.64 Å, 1/3 of the Cm–Ru pairs at 3.68 Å, 2/3 of the Ru–Ru pairs at 3.68 Å and 1/3 of the Cm–Ru pairs at 5.18 Å", "energy_meV_per_magnetic_atom": -43}, {"order": "spins opposed in all of the Cm–Ru pairs at 3.64 Å, all of the Ru–Ru pairs at 3.64 Å, none of the Cm–Ru pairs at 3.68 Å, none of the Ru–Ru pairs at 3.68 Å and all of the Cm–Ru pairs at 5.18 Å", "energy_meV_per_magnetic_atom": -34}, {"order": "Cm opposed to Ru (spins opposed in all of the Cm–Ru pairs at 3.64 Å, none of the Ru–Ru pairs at 3.64 Å, all of the Cm–Ru pairs at 3.68 Å, none of the Ru–Ru pairs at 3.68 Å and all of the Cm–Ru pairs at 5.18 Å)", "energy_meV_per_magnetic_atom": -2.4}, {"order": "parallel spins", "energy_meV_per_magnetic_atom": 0}]}, "ground_state": {"method": "r²SCAN", "program": "dft", "energy_above_hull_meV_per_atom": 10}, "notes_on_the_results": {"notes": ["By their coarse meshes of k-points, the list's energies can be several meV off.", "The crystal's relaxation began in space group R-3m with 22 atoms in the primitive cell, and didn't keep that symmetry.", "Spins are opposed in all of the Cm2–Ru3 pairs at 3.61 Å and in all of the Ru1–Ru3 pairs at 3.63 Å.", "This is the lowest state found from 24 collinear starts. The list's distances and energies, per Cm or Ru atom, are from rougher runs with fewer k-points, on the structure relaxed from parallel spins. With the two compared states relaxed and with the full k-points, this state lies 52 meV per Cm or Ru atom below parallel spins. The list leaves out further states, from −43 up.", "The ground state's band edges weren't searched for again with spin–orbit coupling, so its gap with that may be too wide.", "Without a U, the gap in r²SCAN of a compound with moments on an open d shell can be several times too narrow."]}}